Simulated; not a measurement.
{"solid": "Nb4N3", "about": "A crystal that was tested as a rival to conductors in their atomic layer deposition. It may be unstable, or no solid at these temperatures. It was relaxed from a database's structure, with no shaking. No other forms were searched, so this needn't be the lowest or the usual one.", "method": "Plane-wave PAW DFT, with no Hubbard U or spin–orbit coupling. rev-vdW-DF2 made the structures, and the other functionals are single points on those. Each energy had a search for lower electronic states, and is extrapolated to no smearing. optB88-vdW is close kin to rev-vdW-DF2, so their agreement shows little, and RPBE has no dispersion, which leaves layered and molecular crystals strained or unbound. Every functional's thermal terms come from rev-vdW-DF2's harmonic phonons (by phonopy), at a fixed volume, with no electronic, magnetic or configurational entropy. Melting, sublimation and other changes of phase are ignored.", "lab_check": "This sort of solid hasn't been checked against measurements here.", "formation_in_eV_an_atom": {"from": "solid Nb and N₂ as an ideal gas at 1 bar", "static_energy": {"rev-vdW-DF2": -1.138, "r²SCAN+rVV10": -1.201, "optB88-vdW": -1.138, "RPBE": -0.838}, "agreement_on_that": "The methods agree on the sign, and range over 0.36 eV an atom, or 34% of their mean.", "enthalpy_at_298_K": {"rev-vdW-DF2": -1.137, "r²SCAN+rVV10": -1.201, "optB88-vdW": -1.138, "RPBE": -0.838}, "free_energy_at_200_°C": {"rev-vdW-DF2": -0.939, "r²SCAN+rVV10": -1.003, "optB88-vdW": -0.94, "RPBE": -0.639}, "free_energy_at_300_°C": {"rev-vdW-DF2": -0.898, "r²SCAN+rVV10": -0.961, "optB88-vdW": -0.898, "RPBE": -0.598}, "free_energy_at_400_°C": {"rev-vdW-DF2": -0.857, "r²SCAN+rVV10": -0.921, "optB88-vdW": -0.858, "RPBE": -0.557}}, "in_rev-vdW-DF2": {"space_group": "I4/mmm (139)", "volume_in_Å³_an_atom": 11.88, "shortest_distances_in_Å": {"Nb–Nb": 3.047, "N–N": 3.077, "N–Nb": 2.157}, "structure": {"cell": {"a_Å": 5.315, "b_Å": 5.315, "c_Å": 5.315, "alpha": 131.221, "beta": 131.221, "gamma": 71.463}, "fractional_positions": "Nb 0.0000 0.5000 0.5000; Nb 0.7449 0.7449 0.0000; Nb 0.2551 0.2551 0.0000; Nb 0.5000 0.0000 0.5000; N 0.2500 0.7500 0.5000; N 0.7500 0.2500 0.5000; N 0.0000 0.0000 0.0000"}, "phonons": {"atoms_in_the_supercell": 35, "highest_in_cm⁻¹_with_no_LO–TO_splitting": 611, "zero_point_energy_in_eV_an_atom": 0.061, "entropy_at_298_K_in_J/K_a_mole_of_formula_units": 149.2}}, "run_times": ["rev-vdW-DF2 relaxation of a crystal (7 atoms): 9 s on 16 vCPUs (AMD EPYC).", "rev-vdW-DF2 single point, with a search for lower electronic states (7 atoms): 23 s on 16 vCPUs (AMD EPYC).", "r²SCAN+rVV10 single point, with a search for lower electronic states (7 atoms): 43 s on 16 vCPUs (AMD EPYC).", "optB88-vdW single point, with a search for lower electronic states (7 atoms): 23 s on 16 vCPUs (AMD EPYC).", "RPBE single point, with a search for lower electronic states (7 atoms): 17 s on 16 vCPUs (AMD EPYC).", "rev-vdW-DF2 forces for phonopy's finite displacements, in the DFT code (35 atoms): 73 s on 16 vCPUs (AMD EPYC)."]}